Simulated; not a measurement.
{"series": "Pairs of Al on a site of Hf with a defect on a site of Hf in polar orthorhombic HfO2, at the charge -2", "what_changes": "the partner", "about": "These values are gathered from the members' own records, and the series may have further members that aren't given here. A pair of members is compared in the methods that have both. The methods disagree on it if two put it in opposite orders, each by more than any stated margin, and it's otherwise too close to tell if one is within that margin. Signs are counted likewise. A percentage is null where the mean size is within the margin. Agreement between methods doesn't show that they're right.", "quantities": [{"quantity": "the relaxation volume with the Fermi level tied to the valence band's edge, in Å³", "methods_and_checks": ["Plane-wave PAW DFT, from supercells' stresses, with each method on its own lattice. Against measurements, and as a share of their mean size, HSE06 missed the volumes of 12 dopants in Si, Ge, GaAs and diamond by 20% on average, the pressure shifts of 16 levels in Si, Ge, GaAs and InP by 19%, and the traceless dipoles of 6 defects in Si and diamond by 26%, with every clear sign right. Most of those levels' shifts are largely the band's own. No other host was checked, and so no oxide or nitride."], "members": [{"member": "La on a site of Hf", "HSE06": 10.1, "DD-r²SCAN": 10.0, "r²SCAN": 10.1}, {"member": "Ti on a site of Hf", "note": "In the search this pair lay above its separated parts at every Fermi level, so it isn't bound, and would last only while they can't move.", "HSE06": -0.1, "DD-r²SCAN": -0.4, "r²SCAN": -0.1}, {"member": "Y on a site of Hf", "HSE06": 4.8, "DD-r²SCAN": 5.0, "r²SCAN": 5.1}], "agreement": {"margin": 0.7, "all methods": {"on_each_member's_sign": {"agree": 2, "disagree": 0, "too_close_to_tell": 1}, "on_each_pair's_order": {"agree": 3, "disagree": 0}}, "DD-r²SCAN against HSE06": {"on_each_member's_sign": {"agree": 2, "disagree": 0, "too_close_to_tell": 1}, "on_each_pair's_order": {"agree": 3, "disagree": 0}, "mean_difference": -0.0667, "mean_absolute_difference_as_percent_of_the_mean_size": 4.0, "mean_absolute_difference_in_changes_between_members_as_percent_of_their_mean_size": 4.9}, "r²SCAN against HSE06": {"on_each_member's_sign": {"agree": 2, "disagree": 0, "too_close_to_tell": 1}, "on_each_pair's_order": {"agree": 3, "disagree": 0}, "mean_difference": 0.1, "mean_absolute_difference_as_percent_of_the_mean_size": 2.0, "mean_absolute_difference_in_changes_between_members_as_percent_of_their_mean_size": 2.9}}}]}